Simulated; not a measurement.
{"material": "Pnma Pd₃B(001) on P2₁/c La₂Si₂O₇(011)", "family": "metals on semiconductors and insulators", "design": {"substrate": "La2Si2O7", "film": "Pd3B", "fit": 1}, "method": "One abrupt interface between two stoichiometric slabs in vacuum, at 0 K, with the film strained to the substrate. Indices are on the axes of each space group's standard setting. Each crystal was relaxed beforehand in r²SCAN+rVV10 in VASP. The learned potential PET-MAD ranked its faces and endings, and with D3 chose the arrangement, and but for magnetic metals and some other magnets set the film's thinning and inner displacements and each slab's far face, which DFT holds as they are. r²SCAN+rVV10 in our DFT code (PAW, 480 eV, dipole correction) relaxed up to 6 Å on each side of the interface, and the same atoms of each slab alone, for up to three pairs of endings. The values are those of the pair with the highest work of separation less the cost of its two cuts, which is the potential's less what the bare slabs gain in DFT. Band edges are those of the unstrained bulk crystals in HSE06, plus any spin–orbit shift from r²SCAN in VASP, lined up by the atoms' potentials in each slab's middle, and followed to the interface along any field there.", "check_against_measurements": {"summary": "The barriers were compared with published measurements on 249 pairs, whatever face was measured and with a pair's two barriers related by its measured gap, and were 0.45 eV off for electrons and 0.53 for holes (root mean square), with the largest misses on wide gaps. Their differences between two substrates under one metal beat predicting none, though for electrons only narrowly without the gaps of over 5 eV, but those between two metals on one substrate didn't: they were 0.44 eV off against 0.38, though 70% of those measured at 0.2 eV or more had the right sign. The works were compared with those of 62 pairs, mostly from liquid drops on ceramics or glass and then raised by 28% (the median by which the solid metals' calculated surface energies exceed their liquids' measured surface tensions), and were 0.76 J/m² too high on average, most of all on nitrides, SiC and diamond, and their differences were worse than predicting none (1.04 against 0.54 J/m²). The dipole is unchecked. Where two metals' barriers were calculated to differ by 0.65 eV or more, the measured difference was typically a third of that, so a ranking of metals is the calculation's, and may not hold in real contacts. The 25 electron barriers that were calculated at 0.6 eV or less, with 1.5 eV or more for holes, were 0.5 eV too low on average. About a fifth of the library was added after this comparison: most of its magnets, ordered alloys and semimetals, every crystal of over 24 atoms, and those with Pr, Nd or a noble gas. Eleven electron barriers with those metals, seven of them Cr's, were then 0.77 eV off, or 0.43 without Cr on BN, which was 2.2 eV too low. Three more were stopped unfinished.", "properties": {"electron barrier": {"bar": "missed, with an error in a change of substrate of 0.63 eV, against a bar of 0.40 and 1.31 for predicting no change", "least_change_taken_as_resolved": "0.65 eV"}, "hole barrier": {"bar": "missed, with an error in a change of substrate of 0.80 eV, against a bar of 0.40 and 1.71 for predicting no change", "least_change_taken_as_resolved": "0.8 eV"}}, "failed": {"a barrier's change between two metals on one substrate": "an error of 0.44 eV, against a bar of 0.40 and 0.38 for predicting no change", "work of separation": "an error in a change of 1.04 J/m², against a bar of 0.45 and 0.54 for predicting no change"}}, "known_limit": "Against measurements of liquid metals on crystals with a gap, this method's works of separation did worse than predicting no change. They are those of ideal, clean faces, and can be many times the measured ones, above all on diamond, SiC and nitrides.", "warnings": ["Only those faces of La₂Si₂O₇ that have small cells were tried, so it may have one of lower energy.", "Nothing tests how far the two crystals would react in time, or whether this interface could be grown. Other faces, endings or oxygen contents can give very different values."], "caution": "Some of these results are doubtful; see the notes after them.", "substrate": {"formula": "La2Si2O7", "space_group": "P2_1/c", "lattice_lengths_A": [5.424, 8.746, 14.177], "face": "(011)", "cells_in_the_ending": 1, "outer_planes_before_relaxing": "La, La at 0.4 Å, O₂ at 0.9 Å, O₃ at 1.4 Å (the cut goes through a plane of La₂O, and leaves it partly filled, with La)", "on_the_relaxed_bare_face": "each element's outermost atom lies at a depth of 0.0 Å for La, 0.2 Å for O and 1.2 Å for Si", "hse06_gap_eV": 6.95, "r2scan_rvv10_gap_without_spin_orbit_coupling_eV": 5.57, "spin_orbit_coupling_included": true, "bare_ionisation_energy_eV": 5.21, "bare_electron_affinity_eV": -1.74}, "film": {"formula": "Pd3B", "space_group": "Pnma", "lattice_lengths_A": [5.474, 7.608, 4.852], "face": "(001)", "cells_in_the_ending": 1, "outer_planes_before_relaxing": "B, Pd₃ at 0.5 Å, Pd₃ at 1.3 Å, B at 1.8 Å", "on_the_relaxed_bare_face": "each element's outermost atom lies at a depth of 0.0 Å for Pd and 0.1 Å for B", "note": "The lattice lengths are the unstrained crystal's, and the bare levels the strained film's.", "bare_work_function_eV": 4.97}, "fit": "2 cells of Pd₃B(001) on 1 of La₂Si₂O₇(011), with [100] along [100], in 85.6 Å² and 212 atoms; the film is strained by +3.7% and −0.9% in the plane and −1.3% along its normal", "values": {"electron_barrier_eV": 4.12, "hole_barrier_eV": 2.83, "work_of_separation_J_per_m2": 1.03, "shortest_distance_across_A": 1.39, "interface_dipole_eV": 2.59}, "standard_errors": {}, "definitions": {"electron_barrier_eV": "The substrate's conduction edge less the Fermi level.", "hole_barrier_eV": "The Fermi level less the substrate's valence edge.", "work_of_separation_J_per_m2": "The energy to part the interface into two relaxed slabs, with the film still strained.", "shortest_distance_across_A": "The shortest distance between an atom of the substrate and one of the film.", "interface_dipole_eV": "How far joining raises the film's levels against the substrate's, from where a common vacuum level puts them."}, "search": ["the learned potential PET-MAD, with D3's dispersion, relaxed 32 placings, and has a work of separation of 1.13 J/m² for this one", "La₂Si₂O₇ ends, before relaxing and in one cell of its face, in La, La at 0.4 Å, O₂ at 0.9 Å, O₃ at 1.4 Å (the cut goes through a plane of La₂O, and leaves it partly filled, with La)", "Pd₃B ends, before relaxing and in one cell of its face, in B, Pd₃ at 0.5 Å, Pd₃ at 1.3 Å, B at 1.8 Å"], "other_endings": [], "bonding": "shortest distance across 1.39 Å (B–O, the film's atom first); contacts within 1.17 times their covalent radii and 0.7 Å of both atoms' shortest: B–O 1.2 per nm² at 1.39 Å, Pd–O 1.2 per nm² at 2.33 Å, Pd–La 7.0 per nm² at 2.90–3.56 Å, B–La 1.2 per nm² at 3.08 Å", "structure": {"cell_A": [[5.424, 0.0, 0.0], [-0.094, 15.782, 0.0], [0.0, 0.0, 48.0]], "symbols": "La La O O O O O La O Si O O Si O Si Si O O O La O O O O La O O O Si Si O Si O O Si O La O O O O O La La La La O O O O O La O Si O O Si O Si Si O O O La O O O O La O O O Si Si O Si O O Si O La O O O O O La La La La O O O O O La O Si O O Si O Si Si O O O La O O O O La O O O Si Si O Si O O Si O La O O O O O La La B Pd Pd Pd Pd Pd Pd B B Pd Pd Pd Pd Pd Pd B B Pd Pd Pd Pd Pd Pd B B Pd Pd Pd Pd Pd Pd B B Pd Pd Pd Pd Pd Pd B B Pd Pd Pd Pd Pd Pd B B Pd Pd Pd Pd Pd Pd B B Pd Pd Pd Pd Pd Pd B B Pd Pd Pd Pd Pd Pd B B Pd Pd Pd Pd Pd Pd B", "substrate_atoms": 132, "positions_from_the_learned_potential_A": [[4.16, 8.81, 7.4], [4.36, 2.79, 7.61], [2.6, 10.46, 7.62], [-0.06, 10.71, 7.98], [1.25, 2.45, 7.83], [4.0, 0.8, 8.22], [0.51, 7.66, 8.06], [3.93, 12.67, 8.61], [2.92, 4.25, 8.8], [1.4, 10.67, 8.71], [3.04, 7.55, 8.92], [0.16, 4.46, 8.88], [1.49, 3.54, 9.01], [5.3, 14.54, 9.28], [1.48, 7.85, 9.35], [4.06, 15.57, 9.47], [1.75, 12.05, 9.44], [2.79, 14.56, 9.6], [1.4, 9.43, 9.78], [4.2, 5.78, 10.25], [1.45, 2.93, 10.55], [1.0, 6.94, 10.58], [4.53, 12.32, 10.7], [4.27, 0.71, 10.81], [1.28, 13.65, 11.19], [3.96, 10.02, 11.77], [2.75, 4.85, 11.94], [3.74, 7.36, 12.02], [1.52, 3.78, 11.94], [4.14, 11.61, 12.08], [0.16, 4.64, 12.22], [4.21, 0.27, 12.37], [-0.08, 15.01, 12.72], [2.79, 12.22, 12.75], [3.97, 8.76, 12.76], [2.75, 15.26, 12.79], [1.4, 6.82, 12.92], [-0.04, 11.92, 13.08], [1.87, 2.88, 13.23], [4.5, 1.54, 13.32], [5.34, 8.67, 13.66], [2.75, 8.84, 13.86], [4.08, 3.81, 14.06], [1.36, 0.88, 14.21], [4.07, 13.66, 14.49], [1.35, 10.73, 14.65], [2.68, 5.7, 14.84], [0.09, 5.87, 15.05], [0.93, 13.0, 15.38], [3.55, 11.66, 15.47], [0.04, 2.62, 15.62], [4.02, 7.72, 15.79], [2.58, 15.06, 15.91], [1.45, 5.78, 15.94], [2.63, 2.32, 15.95], [-0.01, 15.32, 15.99], [1.21, 14.27, 16.34], [5.3, 9.88, 16.44], [1.28, 2.92, 16.63], [3.94, 10.74, 16.74], [1.74, 7.15, 16.74], [2.71, 9.69, 16.85], [1.45, 4.51, 16.94], [4.11, 0.99, 17.43], [1.22, 13.83, 17.9], [0.89, 2.11, 17.97], [4.54, 7.59, 18.01], [4.11, 11.64, 18.08], [1.32, 8.71, 18.56], [3.98, 5.18, 19.04], [2.71, 0.0, 19.14], [3.69, 2.54, 19.24], [1.39, 14.73, 19.25], [4.15, 6.77, 19.35], [0.03, 15.59, 19.54], [4.12, 11.21, 19.65], [5.34, 10.16, 20.0], [2.79, 7.38, 20.03], [3.97, 3.91, 20.04], [2.75, 10.42, 20.07], [1.4, 1.97, 20.2], [5.38, 7.08, 20.36], [1.78, 13.81, 20.51], [4.4, 12.47, 20.6], [5.34, 3.82, 20.94], [2.75, 3.99, 21.14], [3.98, 14.75, 21.34], [1.26, 11.81, 21.49], [4.07, 8.82, 21.77], [1.35, 5.88, 21.93], [2.68, 0.85, 22.12], [0.09, 1.02, 22.33], [0.93, 8.15, 22.66], [3.55, 6.81, 22.75], [-0.05, 13.55, 22.9], [4.02, 2.88, 23.07], [2.58, 10.21, 23.19], [1.45, 0.95, 23.21], [2.51, 13.26, 23.23], [0.0, 10.45, 23.23], [1.22, 9.41, 23.63], [5.3, 5.05, 23.72], [1.17, 13.87, 23.93], [3.95, 5.93, 24.03], [1.72, 2.36, 23.94], [2.74, 4.84, 24.08], [1.35, 15.48, 24.22], [4.03, 11.84, 24.75], [1.16, 8.95, 25.18], [0.74, 13.16, 25.29], [4.57, 2.6, 25.35], [4.12, 6.84, 25.35], [1.21, 4.02, 25.75], [3.58, 0.45, 26.67], [2.48, 10.95, 26.3], [3.45, 13.56, 26.31], [1.22, 9.93, 26.5], [4.01, 2.08, 26.76], [-0.06, 10.93, 26.58], [3.96, 6.29, 26.9], [5.2, 5.28, 27.14], [2.58, 2.68, 27.18], [3.97, 14.77, 27.19], [2.49, 5.64, 26.99], [1.34, 12.69, 27.44], [5.15, 2.22, 27.89], [1.34, 9.15, 27.89], [4.15, 7.47, 27.99], [0.06, 14.81, 27.69], [2.87, 14.58, 28.49], [1.14, 6.99, 28.32], [1.53, 0.9, 28.31], [0.1, 14.26, 40.48], [3.01, 10.31, 40.6], [1.53, 15.69, 40.59], [1.53, 12.82, 40.59], [4.2, 15.69, 39.98], [4.2, 12.82, 39.98], [0.3, 10.31, 39.84], [2.69, 14.25, 39.46], [3.9, 10.31, 38.78], [0.75, 14.26, 38.3], [2.3, 8.93, 38.21], [2.28, 11.69, 38.21], [5.0, 8.91, 37.52], [4.98, 11.71, 37.52], [3.44, 14.26, 37.47], [1.12, 10.31, 37.03], [5.34, 14.25, 36.32], [3.03, 10.31, 35.92], [1.47, 15.65, 35.85], [1.49, 12.86, 35.85], [4.18, 15.64, 35.16], [4.21, 12.84, 35.14], [0.31, 10.31, 35.06], [2.64, 14.24, 34.66], [3.84, 10.38, 33.94], [0.72, 14.25, 33.52], [2.27, 9.0, 33.5], [2.31, 11.75, 33.41], [4.95, 8.95, 32.72], [5.09, 11.69, 32.72], [3.46, 14.22, 32.74], [1.19, 10.28, 32.06], [0.07, 14.11, 31.55], [3.07, 10.33, 31.13], [1.62, 15.59, 31.11], [1.63, 12.82, 30.83], [4.36, 15.64, 30.57], [4.34, 12.8, 30.37], [0.39, 10.27, 30.2], [2.89, 14.28, 29.86], [0.15, 6.37, 40.48], [3.06, 2.42, 40.6], [1.57, 7.8, 40.59], [1.58, 4.93, 40.59], [4.24, 7.8, 39.98], [4.25, 4.93, 39.98], [0.35, 2.42, 39.84], [2.74, 6.36, 39.46], [3.94, 2.42, 38.78], [0.8, 6.37, 38.3], [2.35, 1.04, 38.21], [2.33, 3.8, 38.21], [5.05, 1.02, 37.52], [5.03, 3.82, 37.52], [3.49, 6.37, 37.47], [1.16, 2.42, 37.03], [5.38, 6.36, 36.32], [3.08, 2.42, 35.92], [1.52, 7.76, 35.85], [1.53, 4.97, 35.85], [4.23, 7.77, 35.14], [4.24, 4.98, 35.16], [0.37, 2.45, 35.09], [2.66, 6.37, 34.7], [3.87, 2.46, 33.96], [0.79, 6.37, 33.53], [2.35, 1.05, 33.48], [2.3, 3.82, 33.45], [5.08, 1.08, 32.84], [5.0, 3.85, 32.78], [3.54, 6.42, 32.71], [1.18, 2.46, 32.18], [5.38, 6.33, 31.51], [2.96, 2.38, 31.09], [1.49, 7.8, 31.19], [1.48, 4.91, 31.01], [4.22, 7.77, 30.28], [4.23, 4.9, 30.35], [0.2, 2.43, 30.37], [2.86, 6.34, 30.71]], "relaxed_positions_A": [[4.16, 8.81, 7.4], [4.36, 2.79, 7.61], [2.6, 10.46, 7.62], [-0.06, 10.71, 7.98], [1.25, 2.45, 7.83], [4.0, 0.8, 8.22], [0.51, 7.66, 8.06], [3.93, 12.67, 8.61], [2.92, 4.25, 8.8], [1.4, 10.67, 8.71], [3.04, 7.55, 8.92], [0.16, 4.46, 8.88], [1.49, 3.54, 9.01], [5.3, 14.54, 9.28], [1.48, 7.85, 9.35], [4.06, 15.57, 9.47], [1.75, 12.05, 9.44], [2.79, 14.56, 9.6], [1.4, 9.43, 9.78], [4.2, 5.78, 10.25], [1.45, 2.93, 10.55], [1.0, 6.94, 10.58], [4.53, 12.32, 10.7], [4.27, 0.71, 10.81], [1.28, 13.65, 11.19], [3.96, 10.02, 11.77], [2.75, 4.85, 11.94], [3.74, 7.36, 12.02], [1.52, 3.78, 11.94], [4.14, 11.61, 12.08], [0.16, 4.64, 12.22], [4.21, 0.27, 12.37], [-0.08, 15.01, 12.72], [2.79, 12.22, 12.75], [3.97, 8.76, 12.76], [2.75, 15.26, 12.79], [1.4, 6.82, 12.92], [-0.04, 11.92, 13.08], [1.87, 2.88, 13.23], [4.5, 1.54, 13.32], [5.34, 8.67, 13.66], [2.75, 8.84, 13.86], [4.08, 3.81, 14.06], [1.36, 0.88, 14.21], [4.07, 13.66, 14.49], [1.35, 10.73, 14.65], [2.68, 5.7, 14.84], [0.09, 5.87, 15.05], [0.93, 13.0, 15.38], [3.55, 11.66, 15.47], [0.04, 2.62, 15.62], [4.02, 7.72, 15.79], [2.58, 15.06, 15.91], [1.45, 5.78, 15.94], [2.63, 2.32, 15.95], [-0.01, 15.32, 15.99], [1.21, 14.27, 16.34], [5.3, 9.88, 16.44], [1.28, 2.92, 16.63], [3.94, 10.74, 16.74], [1.74, 7.15, 16.74], [2.71, 9.69, 16.85], [1.45, 4.51, 16.94], [4.11, 0.99, 17.43], [1.22, 13.83, 17.9], [0.89, 2.11, 17.97], [4.54, 7.59, 18.01], [4.11, 11.64, 18.08], [1.32, 8.71, 18.56], [3.98, 5.18, 19.04], [2.71, 0.0, 19.14], [3.69, 2.54, 19.24], [1.39, 14.73, 19.25], [4.15, 6.77, 19.35], [0.03, 15.59, 19.54], [4.12, 11.21, 19.65], [5.34, 10.16, 20.0], [2.79, 7.38, 20.03], [3.97, 3.91, 20.04], [2.75, 10.42, 20.07], [1.4, 1.97, 20.2], [5.38, 7.08, 20.36], [1.78, 13.81, 20.51], [4.4, 12.47, 20.6], [5.34, 3.82, 20.94], [2.75, 3.99, 21.14], [3.98, 14.75, 21.34], [1.26, 11.81, 21.49], [4.07, 8.82, 21.77], [1.35, 5.88, 21.93], [2.68, 0.85, 22.12], [0.09, 1.02, 22.33], [0.93, 8.15, 22.66], [3.55, 6.81, 22.75], [-0.05, 13.55, 22.9], [4.02, 2.88, 23.07], [2.58, 10.21, 23.19], [1.45, 0.96, 23.21], [2.51, 13.26, 23.25], [0.0, 10.45, 23.26], [1.22, 9.41, 23.63], [5.3, 5.05, 23.75], [1.17, 13.89, 23.93], [3.94, 5.94, 24.03], [1.72, 2.35, 23.96], [2.74, 4.85, 24.09], [1.35, 15.48, 24.23], [4.02, 11.85, 24.71], [1.17, 8.94, 25.2], [0.72, 13.18, 25.29], [4.56, 2.59, 25.37], [4.09, 6.86, 25.36], [1.21, 4.01, 25.72], [3.55, 0.44, 26.71], [2.48, 10.94, 26.32], [3.45, 13.55, 26.36], [1.21, 9.93, 26.5], [4.0, 2.07, 26.78], [-0.06, 10.94, 26.59], [3.96, 6.29, 26.9], [5.22, 5.3, 27.14], [2.56, 2.67, 27.21], [3.96, 14.76, 27.23], [2.5, 5.61, 27.01], [1.34, 12.69, 27.4], [5.13, 2.2, 27.93], [1.3, 9.15, 27.91], [4.12, 7.47, 28.01], [0.04, 14.82, 27.73], [2.85, 14.56, 28.55], [1.16, 6.99, 28.29], [1.52, 0.93, 28.34], [0.14, 14.25, 40.53], [3.05, 10.3, 40.65], [1.56, 15.68, 40.64], [1.57, 12.81, 40.64], [4.24, 15.68, 40.03], [4.24, 12.81, 40.03], [0.34, 10.3, 39.9], [2.73, 14.24, 39.51], [3.94, 10.3, 38.84], [0.79, 14.25, 38.35], [2.34, 8.92, 38.27], [2.32, 11.68, 38.26], [5.04, 8.9, 37.57], [5.02, 11.7, 37.58], [3.48, 14.25, 37.53], [1.16, 10.3, 37.09], [5.38, 14.24, 36.37], [3.07, 10.3, 35.98], [1.51, 15.64, 35.9], [1.53, 12.85, 35.9], [4.22, 15.63, 35.22], [4.25, 12.83, 35.2], [0.35, 10.3, 35.11], [2.67, 14.23, 34.71], [3.89, 10.34, 34.0], [0.77, 14.23, 33.6], [2.29, 8.97, 33.54], [2.33, 11.7, 33.48], [4.98, 8.93, 32.76], [5.1, 11.67, 32.77], [3.5, 14.19, 32.79], [1.22, 10.3, 32.12], [0.07, 14.1, 31.61], [3.1, 10.31, 31.18], [1.63, 15.58, 31.19], [1.65, 12.82, 30.95], [4.36, 15.63, 30.63], [4.35, 12.78, 30.44], [0.44, 10.24, 30.24], [2.9, 14.28, 29.91], [0.19, 6.36, 40.53], [3.09, 2.41, 40.65], [1.61, 7.79, 40.64], [1.62, 4.92, 40.64], [4.28, 7.79, 40.03], [4.29, 4.92, 40.03], [0.39, 2.41, 39.9], [2.78, 6.35, 39.51], [3.98, 2.41, 38.84], [0.84, 6.36, 38.35], [2.39, 1.03, 38.27], [2.37, 3.79, 38.26], [5.09, 1.01, 37.57], [5.07, 3.8, 37.58], [3.53, 6.36, 37.53], [1.2, 2.41, 37.09], [5.42, 6.35, 36.37], [3.12, 2.41, 35.98], [1.56, 7.75, 35.9], [1.57, 4.96, 35.9], [4.27, 7.75, 35.19], [4.27, 4.97, 35.21], [0.4, 2.43, 35.14], [2.69, 6.36, 34.73], [3.9, 2.44, 34.03], [0.8, 6.35, 33.59], [2.37, 1.03, 33.54], [2.32, 3.8, 33.51], [5.09, 1.04, 32.9], [5.02, 3.82, 32.84], [3.55, 6.4, 32.75], [1.19, 2.42, 32.27], [5.4, 6.34, 31.57], [2.98, 2.36, 31.18], [1.52, 7.79, 31.22], [1.5, 4.89, 31.09], [4.25, 7.75, 30.32], [4.26, 4.87, 30.42], [0.22, 2.42, 30.46], [2.88, 6.32, 30.75]], "largest_force_eV_per_A": 0.058}, "notes_on_the_results": {"warnings": ["Alone, the slab of La₂Si₂O₇ has states deep in its gap, as a face that isn't fully reconstructed does. Its bare levels, the dipole and the work may therefore be far from a real surface's, and so may the line-up where the crystals hardly bond."]}, "run_times": ["structure search with the learned potential PET-MAD and D3 (212 atoms): 592 s on 16 vCPUs (Intel Xeon).", "r²SCAN+rVV10 potentials and edges of a bulk crystal in our DFT code (44 atoms): 11 s on 16 vCPUs (AMD EPYC).", "HSE06 band edges of a bulk crystal in our DFT code (44 atoms): 19 s on 60 vCPUs (AMD EPYC).", "r²SCAN+rVV10 relaxation of a slab in our DFT code, 5 runs (80 to 212 atoms): 162 to 4,763 s each on 16 vCPUs (AMD EPYC, Intel Xeon).", "r²SCAN+rVV10 single point of a slab in our DFT code, 3 runs (80 to 212 atoms): 97 to 884 s each on 16 vCPUs (AMD EPYC, Intel Xeon)."]}